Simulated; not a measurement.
{"series": "Local modes of N_S–H_i(0) across hosts", "what_changes": "the host", "about": "These values are gathered from the members' own records, and the series may have further members that aren't given here. A pair of members is compared in the methods that have both. The methods disagree on it if two put it in opposite orders, each by more than any stated margin, and it's otherwise too close to tell if one is within that margin. Signs are counted likewise. A percentage is null where the mean size is within the margin. Agreement between methods doesn't show that they're right.", "quantities": [{"quantity": "the harmonic wavenumber of the highest local vibrational mode of the defect's light atoms and their neighbours, in cm⁻¹", "methods_and_checks": ["Plane-wave PAW DFT in VASP, by finite displacements, in cells of 64 to 224 sites. Each method relaxes the defect itself, on one fixed lattice. A mode counts as local only outside the host's phonon bands, so a defect with none may still vibrate faster than one whose mode lies in a gap between them. Another method's value is for the mode that is highest in r²SCAN, though it may not be that method's own highest. It's r²SCAN's value times their ratio, which may be from a smaller cell or fewer k-points. A small v is a vacancy. For modes of H, r²SCAN passed a check against 43 measured lines, mostly stretches, in Si, Ge, III–V and II–VI compounds and oxides. Taking the anharmonic fundamental where one is given, it was 3.3% off on average and 12% at worst, and its changes between defects in one host were 15% off, with the right sign in all 61 that were over 3%. Ten of those stretches have only a harmonic value, which was 5% too high on average. With the same anharmonic shifts, HSE06 was about 4% off (mostly too high), PBEsol 6% (mostly too low) and RPBE 3%."], "members": [{"member": "bulk 2H-MoS₂", "note": "In r²SCAN it lies 625% above the host's phonon bands. The light atom with the largest share is H (93%), which is nearest to N at 1.02 Å.", "r²SCAN": 3451.0, "HSE06": 3512.0, "PBEsol": 3348.0, "RPBE": 3418.0}, {"member": "bulk 2H-WS₂", "note": "In r²SCAN it lies 671% above the host's phonon bands. The light atom with the largest share is H (93%), which is nearest to N at 1.02 Å.", "r²SCAN": 3465.0, "HSE06": 3525.0, "PBEsol": 3358.0, "RPBE": 3431.0}], "agreement": {"margin": 10.0, "all methods": {"on_each_member's_sign": {"agree": 2, "disagree": 0}, "on_each_pair's_order": {"agree": 0, "disagree": 0, "too_close_to_tell": 1}}, "HSE06 against r²SCAN": {"on_each_member's_sign": {"agree": 2, "disagree": 0}, "on_each_pair's_order": {"agree": 1, "disagree": 0}, "mean_difference": 60.5, "mean_absolute_difference_as_percent_of_the_mean_size": 1.7, "mean_absolute_difference_in_changes_between_members_as_percent_of_their_mean_size": 7.1}, "PBEsol against r²SCAN": {"on_each_member's_sign": {"agree": 2, "disagree": 0}, "on_each_pair's_order": {"agree": 0, "disagree": 0, "too_close_to_tell": 1}, "mean_difference": -105.0, "mean_absolute_difference_as_percent_of_the_mean_size": 3.0, "mean_absolute_difference_in_changes_between_members_as_percent_of_their_mean_size": 28.6}, "RPBE against r²SCAN": {"on_each_member's_sign": {"agree": 2, "disagree": 0}, "on_each_pair's_order": {"agree": 1, "disagree": 0}, "mean_difference": -33.5, "mean_absolute_difference_as_percent_of_the_mean_size": 1.0, "mean_absolute_difference_in_changes_between_members_as_percent_of_their_mean_size": 7.1}}}]}